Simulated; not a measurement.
{"formula": "AlPSe4", "space_group": "P-42c", "property": "surface energy and band edges", "of": {"face": "(1 0 3)", "terminations": ["2 Se, with Al at 0.34 Å, half a plane of Se at 0.72 Å and 2 Se at 1.17 Å beneath it as cut", "half a plane of Se, with 2 Se at 1.14 Å beneath it as cut"]}, "method": {"name": "r²SCAN+rVV10 on a slab, with HSE06 for the band edges that are marked so", "program": "dft", "known_error": "We haven't tested such a face's values against measurement."}, "notes": ["Layers, chains or molecules can stay where the learned potential left them, with forces under the limit, so the outer atoms' moves are unsure.", "The cut isn't flat, but goes round some atoms.", "The cut breaks 0.8 Al–Se (2.40 Å) and 0.8 P–Se (2.23 Å) bonds per nm², for the two new faces together.", "The slab's two sides differ, so its energy and stress are their means, and any pair of numbers is in the order of the terminations.", "The slab is bare and stoichiometric. A learned potential (PET-OMat) chose its cut and starting positions, from which r²SCAN+rVV10 relaxed it, with its middle held. A reconstruction may have been missed.", "The remaining notes are on the crystal's structure and ground state.", "The gap in r²SCAN+rVV10 is typically 20 to 30% too narrow, by our tests."], "caution": "Some of these results are doubtful; see the notes after them.", "values": {"mean_surface_energy_J_per_m2": 0.32, "ionisation_energy_eV": null, "electron_affinity_eV": null, "mean_tensile_surface_stress_averaged_over_directions_N_per_m": 0.0, "outer_atoms_move_out_from_slab_middle_A": [{"Se": {"least": -0.47, "greatest": -0.06}}, {"Se": 0.0}]}, "structure": {"cell": {"a": 6.046, "c": 9.042}, "sites": [["Al", "2a", 0, 0, 0.25], ["P", "2b", 0.5, 0, 0.25], ["Se", "8n", 0.2048, 0.271, 0.6134]], "relaxed_in": "r²SCAN+rVV10", "starting_structure": "a guess, made by putting other elements into another crystal's structure, and relaxing or resizing it with learned potentials", "slab": {"atoms": 72, "thickness_A": 16.2, "surface_cell": {"a": 6.05, "b": 20.27, "gamma": 90.0}}}, "ground_state": {"method": "r²SCAN+rVV10", "program": "dft", "energy_above_hull_meV_per_atom": 0, "magnetic_order": "none"}, "notes_on_the_results": {"notes": ["Once relaxed, the slab seems to have an electric field inside, which tilts its levels from one face to the other. So its levels are unreliable, and aren't given as values.", "Relaxing moves Al atoms by up to 1.6 Å, so the values are of a face that has rearranged, and may no longer end as it was cut.", "The slab has a gap of at most 0.3 eV, because its faces have states of their own or charge passes between them. Moments or a larger reconstruction could widen the gap and lower the energy.", "Another cut of this face, which the learned potential puts about as low or lower, wasn't calculated to the end or failed a check."]}, "run_times": {"this_property": ["The learned potential PET-OMat, first guess at the structure, which DFT may not use (12 atoms): 8 s on 4 vCPUs (Intel Xeon).", "The learned potential PET-OMat, screening and relaxations of candidate slabs, 2 runs (at most 128 atoms): 3.0 min (1 face) and 6.5 min (12 faces) on 16 vCPUs (AMD EPYC).", "r²SCAN+rVV10 relaxation in a fixed cell, 5 runs (cell with vacuum): from 14 s (36 atoms, 9 k-points, 2 steps) to 5.0 min (72 atoms, 8 k-points, 10 steps) on 16 vCPUs (AMD EPYC), summing to 9.3 min.", "r²SCAN+rVV10 single point, 5 runs: from 13 s (12 atoms, 36 k-points) to 31 s (24 atoms, 16 k-points, cell with vacuum) on 4 vCPUs, summing to 1.7 min.", "r²SCAN+rVV10 single point, 9 runs: from 15 s (36 atoms, 16 k-points, cell with vacuum) to 5.0 min (72 atoms, 27 k-points, cell with vacuum) on 16 vCPUs (AMD EPYC), summing to 16 min.", "r²SCAN+rVV10 single point with band energies, 2 runs (bands at 11 k-points, cell with vacuum): 26 s (36 atoms, 16 k-points) and 4.5 min (72 atoms, 27 k-points) on 16 vCPUs (AMD EPYC).", "r²SCAN+rVV10 single point with band energies (12 atoms, 32 k-points, bands at 1 k-point): 9 s on 4 vCPUs (Intel Xeon).", "HSE06 single point with band energies (12 atoms, 32 k-points, bands at 2 k-points): 41 s on 16 vCPUs (AMD EPYC).", "HSE06 single point, 2 runs (4 k-points, cell with vacuum): 21 s (24 atoms) and 4.8 min (48 atoms) on 16 vCPUs (AMD EPYC).", "Together these used 12 vCPU-hours.", "These runs were for 3 cuts of its faces together."]}}